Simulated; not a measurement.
{"reaction": "Si(CH3)3(OCH3) + Si(NH2)4 → Si(CH3)3(NHSi(NH2)3) + CH3OH", "site": "Si(NH2)4 stands for an amino group. The surface is silicon nitride.", "what": "Exchange. It breaks Si–O and H–N, and makes Si–N and H–O.", "about": "In area-selective deposition, unwanted growth often starts at a few sites or flaws of the surface that should stay bare. This is one first reaction at such a site, of a precursor, a fragment of one, an inhibitor, a co-reactant or a by-product. The second reactant is a small molecule that stands for one site of a surface, and its other groups only cap the bonds that would go on into the solid. It's free in the gas, so it lacks the solid's stiffness, crowding and neighbouring sites, and a cap that bends round and binds can set a value or a trend. Each molecule is taken as a monomer, though some dimerise, as many of Al's do. The entropies and rates are those of two free molecules, so they don't give a chance of sticking to a surface. The reaction was listed by rule, so the same pair may react faster in another way, and its molecules may never have been made. A complex may be held by a cap, and needn't be the lowest. Formulas show which atoms were joined at the start, and no multiple bonds.", "method": {"program": "PySCF 2.15.1, in Gaussian basis sets with density fitting. Elements beyond Kr have scalar-relativistic core potentials, and lighter ones no relativity.", "search": "The learned potential OrbMol-v2 searched each molecule's shapes, conformers and spins. It sought the path from random guesses with the bonds half made, and by drawing the free molecules together, and followed each saddle down on both sides. Isomers of one complex are taken to interconvert freely.", "structures": "The lowest few forms of each molecule and the lowest path's saddles were relaxed in ωB97X-D3(BJ), in def2-TZVP with def2-SVP on C and H. So were that path's intermediates, and the reactants' complex and the deepest one where the potential binds them by over 34 kJ/mol, in one whole spin. That functional also gave the harmonic vibrations (by finite differences), the dipoles, the Mayer bond orders and the Hirshfeld charges, whose free atoms are spherical, spin-restricted Hartree–Fock ones.", "energies": "Single points on those structures in def2-TZVPD, with no counterpoise correction. ωB97M-V is the main method, and each molecule has the spin that is lowest in it. Open shells are unrestricted, and so is a singlet saddle, pair's complex or molecule with a partly filled d shell, where ωB97X-D3(BJ) finds that lower. Those states were tested for stability only in that functional, from which the others start. The d⁰ molecules of Cr, Ru and Os were tested too, unless a doubt says otherwise, but are taken as open shells only where all four functionals prefer that by 8 kJ/mol or more, since exact exchange favours it. Other singlet molecules are restricted and untested. r²SCAN has no exact exchange, and usually puts barriers too low. Spin–orbit coupling is left out, but for the levels of free O, OH and halogen atoms, which are from separate first-order PBE0 runs in our DFT code.", "CCSD(T)": "On restricted Hartree–Fock orbitals with a frozen core, in def2-TZVPP, plus MP2's change on going to def2-QZVPP. It isn't extrapolated to a complete basis. Transition metals' outer s and p shells, and the d shells of Ga to Br and In to I, are correlated in these valence bases with no counterpoise correction, which overbinds their saddles and complexes (by up to 26 kJ/mol, or 39%, in a few tests in MP2).", "thermal_terms": "Ideal gases at 1 bar, of rigid rotors with unscaled harmonic vibrations, each in one conformer. The entropy of modes under about 100 cm⁻¹ is damped by Grimme's formula. All the methods share these terms.", "rates": "Transition-state theory from the free reactants over each saddle, with Eckart's tunnelling. That is in series with their meeting, as hard spheres 5 Å across, and with the products' parting, by detailed balance with such a meeting (or for a single product, with its falling apart at kT/h). They're forward rates, in the limit of high pressure, with any complex in a steady state. An error of 10 kJ/mol changes one eightfold at 300 °C. The shared entropies' error can be tenfold too, and isn't in the spread."}, "known_errors": ["Against measurements on small molecules, ωB97M-V missed three of our five marks. Its reaction enthalpies are off by 7 kJ/mol on average (8%) in 27 cases with no transition metal, which passed, and by 20 (24%) in 14 with one, which missed. Its 16 rates of abstraction are off threefold on average, which passed. Its 12 other rates are off twentyfold, and their changes between like cases by 106%, which missed. The worst are its only two of transition metals: Ti(NMe2)4 with NH3 is ten million times too slow, for no known reason, and Fe(CO)4 with H2, which changes spin, 20,000 times too fast. Its 20 activation energies are off by 7 kJ/mol (42%), which missed. In that order CCSD(T), which lacks that Ti case, is off by 6%, 16%, elevenfold, eightfold and 21%. Four more cases have no calculated rate. Nearly all the rates are of silanes and germanes, and none is of Mo, W, Ru, Rh or Ir, nor of an exchange between centres, a silylation, an addition to an oxo or a transfer of O.", "In 47 random cases with a rate, most of them small, a separate search from other random starts gave one over ten times higher in 1 (2%), by 300,000 times, and over ten times lower in 2.", "DFT refines only the potential's lowest saddle for a stage, unless that fails. ", "No site's model was checked against a measurement on a surface. So a small difference between two sites may be chance."], "molecules": {"Si(CH3)3(OCH3)": {"spin": "singlet", "reacting_bonds": ["Si–O 1.66 Å, order 1.12"], "charges_e": ["Si +0.43"], "dipole_D": 1.14, "symmetry_number": 1}, "Si(NH2)4": {"spin": "singlet", "reacting_bonds": ["H–N 1.01 Å, order 0.95"], "dipole_D": 0.01, "symmetry_number": 4}, "Si(CH3)3(NHSi(NH2)3)": {"spin": "singlet", "reacting_bonds": ["Si–N 1.74 Å, order 1.07"], "charges_e": ["Si +0.42"], "dipole_D": 0.67, "symmetry_number": 1}, "CH3OH": {"spin": "singlet", "reacting_bonds": ["H–O 0.96 Å, order 0.98"], "dipole_D": 1.78, "symmetry_number": 1}}, "reaction_enthalpy_at_298_K_kJ_mol": {"ωB97M-V": 36.3, "PW6B95-D3(BJ)": 34.9, "PBE0-D3(BJ)": 31.9, "r²SCAN-D4": 38.5, "CCSD(T)": 35.8, "range": "6.6 kJ/mol, 19% of their mean size", "signs": "agree"}, "of_which_zero_point_kJ_mol": -0.6, "reaction_entropy_at_298_K_J_mol_K": -2.1, "ωB97M-V_reaction_free_energy_at_1_bar_kJ_mol": {"100 °C": 37.4, "200 °C": 38.0, "300 °C": 38.8, "400 °C": 39.6}, "paths": [{"whole_spin": "singlet", "tries": 200, "path": "The lowest found. A lower one may exist.", "stages": [{"saddle_between": "the reactants' complex and the products' complex, by descents on the potential, whose saddle is like this one", "imaginary_mode_cm-1": "240i", "enthalpy_over_the_free_reactants_at_298_K_kJ_mol": {"ωB97M-V": 132.5, "PW6B95-D3(BJ)": 132.3, "PBE0-D3(BJ)": 122.7, "r²SCAN-D4": 126.0, "range": "9.8 kJ/mol, 8% of their mean size", "signs": "agree"}, "of_which_zero_point_kJ_mol": 1.2, "entropy_at_298_K_J_mol_K": -187.1, "parting": ["Si–O 2.34 Å, order 0.31", "H–N 1.11 Å, order 0.67"], "forming": ["Si–N 1.86 Å, order 0.80", "H–O 1.46 Å, order 0.26"], "charge_on_the_first_reactants_atoms_e": -0.24, "structure_Å": "C 0.00 0.00 0.00; H -0.31 -0.47 -0.96; H 1.05 0.34 -0.14; H 0.03 -0.81 0.76; O -0.86 1.03 0.37; Si -1.56 2.85 -0.92; C -2.92 1.69 -1.45; H -3.66 1.58 -0.65; H -2.52 0.69 -1.67; H -3.43 2.09 -2.34; C 0.13 2.71 -1.72; H 0.24 3.43 -2.54; H 0.30 1.70 -2.11; H 0.92 2.91 -0.98; C -2.17 4.56 -1.47; H -1.47 5.37 -1.19; H -3.16 4.81 -1.05; H -2.26 4.59 -2.57; N -4.26 3.99 1.47; H -4.88 3.57 0.80; H -4.32 5.00 1.48; Si -2.86 3.18 1.99; N -3.13 1.51 2.03; H -2.46 0.90 1.57; H -3.88 1.06 2.53; N -1.42 3.24 0.90; H -0.84 2.31 1.05; H -0.90 4.10 1.04; N -2.32 4.08 3.35; H -1.48 3.81 3.82; H -3.02 4.39 4.01"}], "lowest_complexes_found": [{"what": "the products' complex", "enthalpy_over_the_free_reactants_at_298_K_kJ_mol": {"ωB97M-V": 6.7, "PW6B95-D3(BJ)": 6.9, "PBE0-D3(BJ)": -0.7, "r²SCAN-D4": 6.2, "range": "7.6 kJ/mol, of values near zero", "signs": "too near zero to tell"}, "entropy_at_298_K_J_mol_K": -157.4, "parting": ["Si–O 4.48 Å, order 0.00", "H–N 2.85 Å, order 0.00"], "forming": ["Si–N 1.74 Å, order 1.06", "H–O 0.98 Å, order 0.94"], "charge_on_the_first_reactants_atoms_e": -0.05}]}], "rates": {"°C": [100, 200, 300, 400], "log10_rate_constant_cm3_per_molecule_and_s": {"ωB97M-V": [-34.8, -30.8, -28.1, -26.3], "PW6B95-D3(BJ)": [-34.8, -30.8, -28.1, -26.3], "PBE0-D3(BJ)": [-33.4, -29.7, -27.2, -25.5], "r²SCAN-D4": [-33.9, -30.1, -27.5, -25.8], "range": [1.4, 1.1, 0.9, 0.8]}, "ωB97M-V_log10_chance_per_collision": [-25.3, -21.3, -18.7, -16.9], "ωB97M-V_limited_at_300_°C_by": "a saddle", "ωB97M-V_tunnelling_factor_at_the_highest_saddle": [1.0, 1.0, 1.0, 1.0]}, "run_times": ["search over shapes, conformers and spins, with the learned potential OrbMol-v2, 3 runs (6 to 18 atoms): 12 to 51 s each on 4 vCPUs (AMD EPYC).", "ωB97X-D3(BJ) relaxations and vibrations, and single points in four functionals, in PySCF, 2 runs (13 to 18 atoms): 249 to 464 s each on 8 vCPUs (AMD EPYC).", "search over shapes, conformers and spins, with the learned potential OrbMol-v2 (25 atoms): 87 s on 16 vCPUs (Intel Xeon).", "ωB97X-D3(BJ) relaxations and vibrations, and single points in four functionals, in PySCF (25 atoms): 1,131 s on 16 vCPUs (AMD EPYC).", "ωB97X-D3(BJ) relaxations and vibrations, and single points in four functionals, in PySCF (6 atoms): 31 s on 4 vCPUs (AMD EPYC).", "search for a reaction's path, with the learned potential OrbMol-v2, 2 runs (31 atoms): 1,391 to 1,749 s each on 16 vCPUs (AMD EPYC).", "ωB97X-D3(BJ) saddle search and vibrations, and single points in four functionals, in PySCF (31 atoms): 3,563 s on 16 vCPUs (AMD EPYC).", "ωB97X-D3(BJ) relaxation of a complex, its vibrations, and single points in four functionals, in PySCF (31 atoms): 4,097 s on 16 vCPUs (Intel Xeon).", "CCSD(T) in a triple-zeta basis, and MP2 in that and a quadruple-zeta one, in PySCF (18 atoms): 2,697 s on 16 vCPUs (AMD EPYC).", "CCSD(T) in a triple-zeta basis, and MP2 in that and a quadruple-zeta one, in PySCF (13 atoms): 657 s on 8 vCPUs (AMD EPYC).", "CCSD(T) in a triple-zeta basis, and MP2 in that and a quadruple-zeta one, in PySCF (25 atoms): 8,532 s on 32 vCPUs (AMD EPYC).", "CCSD(T) in a triple-zeta basis, and MP2 in that and a quadruple-zeta one, in PySCF (6 atoms): 21 s on 4 vCPUs (AMD EPYC)."]}